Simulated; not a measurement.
{"series": "Wet etching by F⁻, with 3 further water molecules: SiF₃ bound to N", "what_changes": "the group that leaves", "about": "These values are gathered from the members' own records, and the series may have further members that aren't given here. A pair of members is compared in the methods that have both. The methods disagree on it if two put it in opposite orders, each by more than any stated margin, and it's otherwise too close to tell if one is within that margin. Signs are counted likewise. A percentage is null where the mean size is within the margin. Agreement between methods doesn't show that they're right.", "quantities": [{"quantity": "the free-energy barrier at 25 °C, in kJ/mol, as the largest rise from the separate reactants, their complex or an intermediate", "methods_and_checks": ["Each cluster is a free molecule, whose name gives the bond that breaks after a dash, or as atoms 1 and 2 of its SMILES, and one step's rate isn't a film's etch rate. The functionals' values are def2-TZVPD single points by PySCF 2.15.1, in SMD water unless another continuum is named, on B3LYP-D4's structures, which a learned potential proposed, and with B3LYP-D4's vibrations. Any CCSD(T) is Psi4 1.11's DLPNO, with MP2's correction to the basis limit and ωB97M-V's solvation. The separate reactants are the cluster alone, and the etchant with its waters, each at 1 mol/L but for water, which is pure. Every method's barrier is along the path whose top is the lowest found by ωB97M-V, though it may start from a minimum beside that path, and every method's highest free energy is on that same path, which needn't be the lowest by the other methods. These calculations missed their check against measurements. ωB97M-V's barriers are 13 kJ/mol (17%) off on average for molecules in water, and order 49 of 53 clearly different pairs rightly, but its differences are about as far off as the measured ones are large. Against films' etch rates it's 27 kJ/mol (30%) off for Si, Ge and their compounds, and 44 (54%) too low for metals' oxides. It orders only 24 of 35 clear pairs of films rightly, and wrongly makes nitride faster than silica in dilute HF, and Ge slower than Si in H₂O₂."], "members": [{"member": "SiF₃–NH₂", "note": "Associative.", "ωB97M-V": 38.0, "PBE0-D3(BJ)": 43.7, "r²SCAN-D4": 38.2, "LC-ωPBE-D3(BJ)": 44.2, "CCSD(T)": 44.7, "ωB97M-V in C-PCM": 38.3}, {"member": "SiF₃–NHSiH₃", "note": "Associative. Its record lists a doubt.", "ωB97M-V": 49.8, "PBE0-D3(BJ)": 45.1, "r²SCAN-D4": 34.0, "LC-ωPBE-D3(BJ)": 44.9, "CCSD(T)": 58.1, "ωB97M-V in C-PCM": 48.4}, {"member": "SiF₃–N(SiH₃)₂", "note": "Associative.", "ωB97M-V": 61.0, "PBE0-D3(BJ)": 55.0, "r²SCAN-D4": 42.3, "LC-ωPBE-D3(BJ)": 54.9, "CCSD(T)": 76.4, "ωB97M-V in C-PCM": 60.2}, {"member": "SiF₃–NHSi(NH₂)₃", "note": "Associative.", "ωB97M-V": 43.1, "PBE0-D3(BJ)": 41.0, "r²SCAN-D4": 38.5, "LC-ωPBE-D3(BJ)": 46.6, "ωB97M-V in C-PCM": 45.9}, {"member": "SiF₃–NHSi(OH)₃", "note": "Associative.", "ωB97M-V": 51.5, "PBE0-D3(BJ)": 44.2, "r²SCAN-D4": 36.3, "LC-ωPBE-D3(BJ)": 45.8, "ωB97M-V in C-PCM": 49.4}, {"member": "SiF₃–NHSiF₃", "note": "Associative.", "ωB97M-V": 57.0, "PBE0-D3(BJ)": 52.7, "r²SCAN-D4": 41.6, "LC-ωPBE-D3(BJ)": 52.6, "ωB97M-V in C-PCM": 57.7}, {"member": "SiF₃–NHSi(CH₃)₃", "note": "Associative.", "ωB97M-V": 45.7, "PBE0-D3(BJ)": 43.5, "r²SCAN-D4": 37.4, "LC-ωPBE-D3(BJ)": 42.1, "ωB97M-V in C-PCM": 46.3}, {"member": "SiF₃–NHCH₃", "note": "Associative.", "ωB97M-V": 43.7, "PBE0-D3(BJ)": 44.2, "r²SCAN-D4": 44.6, "LC-ωPBE-D3(BJ)": 49.7, "CCSD(T)": 46.3, "ωB97M-V in C-PCM": 40.2}, {"member": "SiF₃–N(CH₃)₂", "note": "Associative. Its record lists a doubt.", "ωB97M-V": 39.7, "PBE0-D3(BJ)": 42.1, "r²SCAN-D4": 36.1, "LC-ωPBE-D3(BJ)": 42.6, "CCSD(T)": 42.0, "ωB97M-V in C-PCM": 46.4}, {"member": "SiF₃–N(CH₃)SiH₃", "note": "Associative.", "ωB97M-V": 36.4, "PBE0-D3(BJ)": 38.4, "r²SCAN-D4": 33.2, "LC-ωPBE-D3(BJ)": 39.3, "CCSD(T)": 44.8, "ωB97M-V in C-PCM": 39.2}, {"member": "SiF₃–NHBH₂", "note": "Associative.", "ωB97M-V": 76.3, "PBE0-D3(BJ)": 70.4, "r²SCAN-D4": 61.9, "LC-ωPBE-D3(BJ)": 70.7, "CCSD(T)": 88.9, "ωB97M-V in C-PCM": 78.1}], "agreement": {"margin": 4.0, "all methods": {"on_each_member's_sign": {"agree": 11, "disagree": 0}, "on_each_pair's_order": {"agree": 21, "disagree": 7, "too_close_to_tell": 27}}, "PBE0-D3(BJ) against ωB97M-V": {"on_each_member's_sign": {"agree": 11, "disagree": 0}, "on_each_pair's_order": {"agree": 31, "disagree": 0, "too_close_to_tell": 24}, "mean_difference": -1.99, "mean_absolute_difference_as_percent_of_the_mean_size": 7.9, "mean_absolute_difference_in_changes_between_members_as_percent_of_their_mean_size": 36.8}, "r²SCAN-D4 against ωB97M-V": {"on_each_member's_sign": {"agree": 11, "disagree": 0}, "on_each_pair's_order": {"agree": 25, "disagree": 4, "too_close_to_tell": 26}, "mean_difference": -8.92, "mean_absolute_difference_as_percent_of_the_mean_size": 18.5, "mean_absolute_difference_in_changes_between_members_as_percent_of_their_mean_size": 63.2}, "LC-ωPBE-D3(BJ) against ωB97M-V": {"on_each_member's_sign": {"agree": 11, "disagree": 0}, "on_each_pair's_order": {"agree": 30, "disagree": 1, "too_close_to_tell": 24}, "mean_difference": -0.8, "mean_absolute_difference_as_percent_of_the_mean_size": 9.6, "mean_absolute_difference_in_changes_between_members_as_percent_of_their_mean_size": 43.3}, "ωB97M-V in C-PCM against ωB97M-V": {"on_each_member's_sign": {"agree": 11, "disagree": 0}, "on_each_pair's_order": {"agree": 36, "disagree": 0, "too_close_to_tell": 19}, "mean_difference": 0.718, "mean_absolute_difference_as_percent_of_the_mean_size": 4.3, "mean_absolute_difference_in_changes_between_members_as_percent_of_their_mean_size": 24.2}, "CCSD(T) against ωB97M-V": {"on_each_member's_sign": {"agree": 7, "disagree": 0}, "on_each_pair's_order": {"agree": 15, "disagree": 0, "too_close_to_tell": 6}, "mean_difference": 8.04, "mean_absolute_difference_as_percent_of_the_mean_size": 16.3, "mean_absolute_difference_in_changes_between_members_as_percent_of_their_mean_size": 34.7}}}, {"quantity": "the path's highest free energy above the separate reactants at 25 °C, in kJ/mol", "methods_and_checks": ["Each cluster is a free molecule, whose name gives the bond that breaks after a dash, or as atoms 1 and 2 of its SMILES, and one step's rate isn't a film's etch rate. The functionals' values are def2-TZVPD single points by PySCF 2.15.1, in SMD water unless another continuum is named, on B3LYP-D4's structures, which a learned potential proposed, and with B3LYP-D4's vibrations. Any CCSD(T) is Psi4 1.11's DLPNO, with MP2's correction to the basis limit and ωB97M-V's solvation. The separate reactants are the cluster alone, and the etchant with its waters, each at 1 mol/L but for water, which is pure. Every method's barrier is along the path whose top is the lowest found by ωB97M-V, though it may start from a minimum beside that path, and every method's highest free energy is on that same path, which needn't be the lowest by the other methods. These calculations missed their check against measurements. ωB97M-V's barriers are 13 kJ/mol (17%) off on average for molecules in water, and order 49 of 53 clearly different pairs rightly, but its differences are about as far off as the measured ones are large. Against films' etch rates it's 27 kJ/mol (30%) off for Si, Ge and their compounds, and 44 (54%) too low for metals' oxides. It orders only 24 of 35 clear pairs of films rightly, and wrongly makes nitride faster than silica in dilute HF, and Ge slower than Si in H₂O₂."], "members": [{"member": "SiF₃–NH₂", "ωB97M-V": 27.6, "PBE0-D3(BJ)": 29.8, "r²SCAN-D4": 23.9, "LC-ωPBE-D3(BJ)": 30.9, "CCSD(T)": 29.5, "ωB97M-V in C-PCM": 32.7}, {"member": "SiF₃–NHSiH₃", "ωB97M-V": 21.0, "PBE0-D3(BJ)": 21.3, "r²SCAN-D4": 16.4, "LC-ωPBE-D3(BJ)": 23.7, "CCSD(T)": 29.3, "ωB97M-V in C-PCM": 23.9}, {"member": "SiF₃–N(SiH₃)₂", "ωB97M-V": 32.2, "PBE0-D3(BJ)": 36.4, "r²SCAN-D4": 29.6, "LC-ωPBE-D3(BJ)": 35.2, "CCSD(T)": 51.6, "ωB97M-V in C-PCM": 38.9}, {"member": "SiF₃–NHSi(NH₂)₃", "ωB97M-V": 43.1, "PBE0-D3(BJ)": 40.6, "r²SCAN-D4": 35.2, "LC-ωPBE-D3(BJ)": 46.6, "ωB97M-V in C-PCM": 45.9}, {"member": "SiF₃–NHSi(OH)₃", "ωB97M-V": 16.3, "PBE0-D3(BJ)": 15.8, "r²SCAN-D4": 7.6, "LC-ωPBE-D3(BJ)": 22.2, "ωB97M-V in C-PCM": 14.2}, {"member": "SiF₃–NHSiF₃", "ωB97M-V": 16.7, "PBE0-D3(BJ)": 19.3, "r²SCAN-D4": 13.2, "LC-ωPBE-D3(BJ)": 20.1, "ωB97M-V in C-PCM": 20.0}, {"member": "SiF₃–NHSi(CH₃)₃", "ωB97M-V": 28.3, "PBE0-D3(BJ)": 32.4, "r²SCAN-D4": 21.8, "LC-ωPBE-D3(BJ)": 31.6, "ωB97M-V in C-PCM": 32.7}, {"member": "SiF₃–NHCH₃", "ωB97M-V": 26.9, "PBE0-D3(BJ)": 28.8, "r²SCAN-D4": 23.5, "LC-ωPBE-D3(BJ)": 29.8, "CCSD(T)": 29.0, "ωB97M-V in C-PCM": 30.9}, {"member": "SiF₃–N(CH₃)₂", "ωB97M-V": 39.7, "PBE0-D3(BJ)": 42.1, "r²SCAN-D4": 35.6, "LC-ωPBE-D3(BJ)": 42.6, "CCSD(T)": 42.0, "ωB97M-V in C-PCM": 46.4}, {"member": "SiF₃–N(CH₃)SiH₃", "ωB97M-V": 34.9, "PBE0-D3(BJ)": 38.4, "r²SCAN-D4": 33.2, "LC-ωPBE-D3(BJ)": 39.3, "CCSD(T)": 39.9, "ωB97M-V in C-PCM": 39.2}, {"member": "SiF₃–NHBH₂", "ωB97M-V": 45.3, "PBE0-D3(BJ)": 47.7, "r²SCAN-D4": 30.9, "LC-ωPBE-D3(BJ)": 47.6, "CCSD(T)": 61.2, "ωB97M-V in C-PCM": 44.6}], "agreement": {"margin": 4.0, "all methods": {"on_each_member's_sign": {"agree": 11, "disagree": 0}, "on_each_pair's_order": {"agree": 37, "disagree": 4, "too_close_to_tell": 14}}, "PBE0-D3(BJ) against ωB97M-V": {"on_each_member's_sign": {"agree": 11, "disagree": 0}, "on_each_pair's_order": {"agree": 44, "disagree": 0, "too_close_to_tell": 11}, "mean_difference": 1.87, "mean_absolute_difference_as_percent_of_the_mean_size": 8.0, "mean_absolute_difference_in_changes_between_members_as_percent_of_their_mean_size": 19.3}, "r²SCAN-D4 against ωB97M-V": {"on_each_member's_sign": {"agree": 11, "disagree": 0}, "on_each_pair's_order": {"agree": 41, "disagree": 1, "too_close_to_tell": 13}, "mean_difference": -5.55, "mean_absolute_difference_as_percent_of_the_mean_size": 18.4, "mean_absolute_difference_in_changes_between_members_as_percent_of_their_mean_size": 33.1}, "LC-ωPBE-D3(BJ) against ωB97M-V": {"on_each_member's_sign": {"agree": 11, "disagree": 0}, "on_each_pair's_order": {"agree": 44, "disagree": 0, "too_close_to_tell": 11}, "mean_difference": 3.42, "mean_absolute_difference_as_percent_of_the_mean_size": 11.3, "mean_absolute_difference_in_changes_between_members_as_percent_of_their_mean_size": 8.5}, "ωB97M-V in C-PCM against ωB97M-V": {"on_each_member's_sign": {"agree": 11, "disagree": 0}, "on_each_pair's_order": {"agree": 45, "disagree": 0, "too_close_to_tell": 10}, "mean_difference": 3.4, "mean_absolute_difference_as_percent_of_the_mean_size": 13.0, "mean_absolute_difference_in_changes_between_members_as_percent_of_their_mean_size": 25.8}, "CCSD(T) against ωB97M-V": {"on_each_member's_sign": {"agree": 7, "disagree": 0}, "on_each_pair's_order": {"agree": 15, "disagree": 1, "too_close_to_tell": 5}, "mean_difference": 7.84, "mean_absolute_difference_as_percent_of_the_mean_size": 24.1, "mean_absolute_difference_in_changes_between_members_as_percent_of_their_mean_size": 81.4}}}]}